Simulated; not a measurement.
{"subject": "Diffusion of the Sc vacancy along the coincidence interface of Al3Sc(111) with N-terminated wurtzite AlN(000-1)", "series": ["Vacancies, alone or with a guest, diffusing along the coincidence interface of Al3Sc(111) with N-terminated wurtzite AlN(000-1), in which the moving element changes", "Diffusion of the Sc vacancy along interfaces of Al3Sc (L12), in which the liner or cap changes"], "method": "Plane-wave PAW r²SCAN, at a cutoff of 510 eV, with no spin–orbit coupling, zero-point energy, tunnelling or entropy. The periodic cell has 212 sites and one defect, 11.6 Å from its images. Its size is fixed, as are the atoms at its second interface, 16.5 Å away through the Al3Sc and 10.2 Å on the other side. The perfect crystal's cell has 108 sites, and meshes that are about as dense. A learned potential proposed the defect's forms and the hops between them, some of several atoms at once, from 4.5 Å into the Al3Sc, where heights are negative, to 1.0 Å beyond the interface. Any Al site of the AlN in that zone counted as the wire's do. An optimiser of ours then relaxed on r²SCAN's forces the forms that might be lowest, and the forms and saddles of the lowest routes, aiming at 0.03 eV/Å, on 4 k-points and with a Gaussian smearing of 0.25 eV. Those runs had no spin. Hops in which atoms pass from site to site in a ring round the cell, or that take an antisite about half its width from the rest of the defect, were left out. Each relaxed hop was traced from end to end, in steps that move no atom by more than about 1 Å, so a short one may have no points but its ends and its top. No frequencies were calculated. Each energy is a single point on 20 k-points, with a search for lower electronic states, extrapolated from a smearing of 0.15 eV. There the program solves a few k-points and interpolates to the rest, and the search's trials take a coarser mesh. The other methods are such single points on r²SCAN's deciding structures, on 20 k-points, scaled to their own volume of Al3Sc: PBEsol (480 eV, lengths × 0.9961) and RPBE (480 eV, lengths × 1.0128). Lengths, charges and moments are r²SCAN's. A route is a chain of hops that carries the defect on without end, at least partly along the named direction, and its migration barrier is its highest point over that defect's lowest form. Either element could hop into the vacancy, making antisites near it (up to three in the search's starts), so the defect is any such group that lacks one Sc atom, and it travels whole. Routes that need a second vacancy are left out. The clean interface has the crystal's composition, and a strongly bound defect may mean that a real one doesn't. Each migration barrier counts from the lowest state in its own cell, so where the interface binds the mover it can have a higher one than the crystal and still carry more.", "known_errors": "In random cases without a gap, a second search, twice as hard and on another potential, changed the easiest direction's value by 0.03 eV on average (2% of the mean value), and by over 0.1 eV in 4 of 32, and the other direction's by 0.02 eV on average (1% of the mean value), and by over 0.1 eV in 3 of 32. In tests, mostly of metals' grain boundaries, a new search in a cell of about twice the area changed the easiest direction's value by 0.15 eV on average (8% of the mean value), and by over 0.1 eV in 7 of 12, and the other direction's by 0.13 eV on average (6% of the mean value), and by over 0.1 eV in 3 of 11. One ordered boundary or interface at 0 K isn't a real one, which is more disordered and has many routes. ", "lab_check": "This sort missed its lab check, of activation energies along wires' interfaces. Differences between liners or caps were off by 0.39 eV, or 128% of their measured size. Real liners and caps are often amorphous, and ours are crystals.", "clean_interface": {"method": "r²SCAN", "surface_cells_of_wire_and_partner": [4, 13], "angle_between_their_shortest_lattice_vectors_deg": 13.9, "wire_strain_percent": 0, "partner_principal_strains_percent": [3.2, 3.2], "wire_thickness_A": 16.5, "partner_thickness_A": 10.2, "wire_atoms_in_a_full_layer": 16, "wire_atoms_added_at_the_interface": 12, "wires_outer_layers": [{"atoms": 13, "spacing_from_the_partners_first_layer_A": 1.99}], "pairs_across_the_interface": {"Al-Al": {"shortest_A": 2.93}, "Al-N": {"shortest_A": 1.93, "within_2.3_A": {"pairs_per_nm2": 7.8, "mean_A": 1.95}}, "Sc-Al": {"shortest_A": 3.04, "within_3.49_A": {"pairs_per_nm2": 10.4, "mean_A": 3.22}}, "Sc-N": {"shortest_A": 2.09, "within_2.89_A": {"pairs_per_nm2": 3.5, "mean_A": 2.11}}}, "work_of_separation_J_m2": 3.52, "parted_face": "The faces keep the interface's own arrangement or number of atoms, so they aren't both perfect.", "work_of_adhesion_against_a_perfect_face_J_m2": 3.15, "work_of_parting_one_layer_within_the_wire_J_m2": 1.97, "found_by": "learned potentials' searches over translations and the number of the wire's formula units, with the lowest forms relaxed in r²SCAN. The orientation and termination were chosen, and the interface was kept sharp.", "antisites": "Unlike atoms of the wire have changed places beside the clean interface, so some may lie on the other element's sites. Sites here are named by their atoms in the clean cell. So a guest or vacancy in such an atom's place is really on the other sublattice, and its binding includes that antisite's removal, while the other element in its place restores the crystal's order."}, "in_the_perfect_crystal": [{"defect": "the Sc vacancy", "searched": {"PET-MAD": {"starts": 95, "forms": 62, "paths": 66}, "r²SCAN": {"forms": 9, "paths": 3}}, "forms": [{"form": "A", "emptiest_Sc_site_before_it_was_emptied": {"neighbours_A": {"Al": [2.89, 2.89, 2.89, 2.89, 2.89, 2.89, 2.89, 2.89, 2.89, 2.89, 2.89, 2.89]}, "next_atom_beyond_those_A": 4.09, "Voronoi_volume_A3": 17.1}, "nearest_atom_to_that_site_now_A": 2.82, "over_the_lowest_form_eV": {"r²SCAN": 0.0}}, {"form": "B", "antisites": ["Al on Sc, 2.9 Å from the empty site"], "element_of_the_empty_site": "Al", "emptiest_Al_site_before_it_was_emptied": {"neighbours_A": {"Al": [2.89, 2.89, 2.89, 2.89, 2.89, 2.89, 2.89, 2.89], "Sc": [2.89, 2.89, 2.89, 2.89]}, "next_atom_beyond_those_A": 4.09, "Voronoi_volume_A3": 17.1}, "nearest_atom_to_that_site_now_A": 2.63, "over_the_lowest_form_eV": {"r²SCAN": 1.62}}, {"form": "C", "antisites": ["Al on Sc, 5.0 Å from the empty site"], "element_of_the_empty_site": "Al", "emptiest_Al_site_before_it_was_emptied": {"neighbours_A": {"Al": [2.89, 2.89, 2.89, 2.89, 2.89, 2.89, 2.89, 2.89], "Sc": [2.89, 2.89, 2.89, 2.89]}, "next_atom_beyond_those_A": 4.09, "Voronoi_volume_A3": 17.1}, "nearest_atom_to_that_site_now_A": 2.86, "over_the_lowest_form_eV": {"r²SCAN": 1.8}}, {"form": "D", "antisites": ["Al on Sc, 4.1 Å from the empty site", "Sc on Al, 2.9 Å from the empty site"], "element_of_the_empty_site": "Sc", "emptiest_Sc_site_before_it_was_emptied": {"neighbours_A": {"Al": [2.89, 2.89, 2.89, 2.89, 2.89, 2.89, 2.89, 2.89, 2.89, 2.89, 2.89, 2.89]}, "next_atom_beyond_those_A": 4.09, "Voronoi_volume_A3": 17.1}, "nearest_atom_to_that_site_now_A": 2.64, "over_the_lowest_form_eV": {"r²SCAN": 2.86}}, {"form": "E", "antisites": ["Al on Sc, 4.1 Å from the empty site", "Sc on Al, 5.0 Å from the empty site"], "element_of_the_empty_site": "Sc", "emptiest_Sc_site_before_it_was_emptied": {"neighbours_A": {"Al": [2.89, 2.89, 2.89, 2.89, 2.89, 2.89, 2.89, 2.89, 2.89, 2.89, 2.89, 2.89]}, "next_atom_beyond_those_A": 4.09, "Voronoi_volume_A3": 17.1}, "nearest_atom_to_that_site_now_A": 2.8, "over_the_lowest_form_eV": {"r²SCAN": 2.98}}, {"form": "F", "antisites": ["Al on Sc, 5.8 Å from the empty site", "Sc on Al, 2.9 Å from the empty site"], "element_of_the_empty_site": "Sc", "emptiest_Sc_site_before_it_was_emptied": {"neighbours_A": {"Al": [2.89, 2.89, 2.89, 2.89, 2.89, 2.89, 2.89, 2.89, 2.89, 2.89, 2.89, 2.89]}, "next_atom_beyond_those_A": 4.09, "Voronoi_volume_A3": 17.1}, "nearest_atom_to_that_site_now_A": 2.76, "over_the_lowest_form_eV": {"r²SCAN": 3.02}}, {"form": "G", "antisites": ["Al on Sc, 5.8 Å from the empty site", "Sc on Al, 5.0 Å from the empty site"], "element_of_the_empty_site": "Sc", "emptiest_Sc_site_before_it_was_emptied": {"neighbours_A": {"Al": [2.89, 2.89, 2.89, 2.89, 2.89, 2.89, 2.89, 2.89, 2.89, 2.89, 2.89, 2.89]}, "next_atom_beyond_those_A": 4.09, "Voronoi_volume_A3": 17.1}, "nearest_atom_to_that_site_now_A": 2.8, "over_the_lowest_form_eV": {"r²SCAN": 3.03}}, {"form": "H", "antisites": ["Al on Sc, 4.1 Å from the empty site", "Sc on Al, 2.9 Å from the empty site"], "element_of_the_empty_site": "Sc", "emptiest_Sc_site_before_it_was_emptied": {"neighbours_A": {"Al": [2.89, 2.89, 2.89, 2.89, 2.89, 2.89, 2.89, 2.89, 2.89, 2.89, 2.89, 2.89]}, "next_atom_beyond_those_A": 4.09, "Voronoi_volume_A3": 17.1}, "nearest_atom_to_that_site_now_A": 2.55, "over_the_lowest_form_eV": {"r²SCAN": 3.15}}, {"form": "I", "antisites": ["Al on Sc, 2.9 Å from the empty site", "Al on Sc, 2.9 Å from the empty site", "Sc on Al, 4.1 Å from the empty site"], "element_of_the_empty_site": "Al", "emptiest_Al_site_before_it_was_emptied": {"neighbours_A": {"Al": [2.89, 2.89, 2.89, 2.89, 2.89, 2.89, 2.89, 2.89], "Sc": [2.89, 2.89, 2.89, 2.89]}, "next_atom_beyond_those_A": 4.09, "Voronoi_volume_A3": 17.1}, "nearest_atom_to_that_site_now_A": 2.54, "over_the_lowest_form_eV": {"r²SCAN": 3.81}}], "main_hops": [{"hop": 1, "between_forms": ["A", "B"], "atoms_that_move_A": [["Al", 2.56]], "Al_at_the_top": {"neighbours_A": {"Al": [2.62, 2.62, 2.62, 2.62, 2.92, 2.92]}, "next_atom_beyond_those_A": 3.34, "Voronoi_volume_A3": 20.1}, "top_over_its_two_ends_eV": {"r²SCAN": [1.69, 0.07]}, "top_over_the_lowest_form_eV": {"r²SCAN": 1.69}}, {"hop": 2, "between_forms": ["D", "B"], "atoms_that_move_A": [["Sc", 2.65]], "Sc_at_the_top": {"neighbours_A": {"Al": [2.69, 2.69, 2.72, 2.72, 2.99, 3.11, 3.22], "Sc": [3.3]}, "next_atom_beyond_those_A": 3.64, "Voronoi_volume_A3": 21.7, "Bader_charge_e": 1.27}, "top_over_its_two_ends_eV": {"r²SCAN": [0.47, 1.71]}, "top_over_the_lowest_form_eV": {"r²SCAN": 3.33}}, {"hop": 3, "between_forms": ["I", "D"], "atoms_that_move_A": [["Al", 2.39]], "Al_at_the_top": {"neighbours_A": {"Al": [2.61, 2.62, 2.64, 2.64, 2.93, 3.19], "Sc": [2.89]}, "next_atom_beyond_those_A": 3.32, "Voronoi_volume_A3": 20.2}, "top_over_its_two_ends_eV": {"r²SCAN": [0.07, 1.02]}, "top_over_the_lowest_form_eV": {"r²SCAN": 3.88}}], "lowest_route_in_any_direction": {"hops_in_a_repeat": 6, "repeat_A": 4.09, "highest_hop": 3, "migration_barrier_eV": {"r²SCAN": 3.88, "PBEsol": 3.52, "RPBE": 3.23}}}], "at_the_interface": [{"defect": "the Sc vacancy", "searched": {"PET-MAD": {"starts": 791, "forms": 350, "paths": 799}, "r²SCAN": {"forms": 46, "paths": 22, "further_tops_looked_at": 29}}, "forms": [{"form": "A", "atoms_between_sites": ["Al", "Sc"], "element_of_the_empty_site": "Al", "emptiest_Al_site_before_it_was_emptied": {"height_A": -3.43, "neighbours_A": {"Al": [2.69, 2.78, 2.79, 2.87, 2.89, 2.99, 3.22], "Sc": [2.72, 2.77, 3.12, 3.44]}, "next_atom_beyond_those_A": 3.89, "Voronoi_volume_A3": 18.3}, "nearest_atom_to_that_site_now_A": 2.14, "over_the_lowest_form_eV": {"r²SCAN": 0.0}}, {"form": "B", "atoms_between_sites": ["Al", "Sc"], "element_of_the_empty_site": "Al", "emptiest_Al_site_before_it_was_emptied": {"height_A": -3.42, "neighbours_A": {"Al": [2.68, 2.78, 2.8, 2.86, 2.89, 2.99, 3.18], "Sc": [2.72, 2.77, 3.12, 3.45]}, "next_atom_beyond_those_A": 3.9, "Voronoi_volume_A3": 18.3}, "nearest_atom_to_that_site_now_A": 2.16, "over_the_lowest_form_eV": {"r²SCAN": 0.05}}, {"form": "C", "atoms_between_sites": ["Al", "Sc"], "element_of_the_empty_site": "Al", "emptiest_Al_site_before_it_was_emptied": {"height_A": -3.42, "neighbours_A": {"Al": [2.69, 2.78, 2.79, 2.87, 2.89, 2.99, 3.18], "Sc": [2.72, 2.77, 3.12, 3.44]}, "next_atom_beyond_those_A": 3.89, "Voronoi_volume_A3": 18.3}, "nearest_atom_to_that_site_now_A": 2.15, "over_the_lowest_form_eV": {"r²SCAN": 0.06}}, {"form": "D", "emptiest_Sc_site_before_it_was_emptied": {"height_A": -1.03, "neighbours_A": {"N": [2.1]}, "next_atom_beyond_those_A": 2.72, "Voronoi_volume_A3": 19.0}, "nearest_atom_to_that_site_now_A": 2.27, "over_the_lowest_form_eV": {"r²SCAN": 0.11}}, {"form": "E", "emptiest_Sc_site_before_it_was_emptied": {"height_A": -1.04, "neighbours_A": {"N": [2.09]}, "next_atom_beyond_those_A": 2.72, "Voronoi_volume_A3": 19.0}, "nearest_atom_to_that_site_now_A": 2.21, "over_the_lowest_form_eV": {"r²SCAN": 0.15}}, {"form": "F", "antisites": ["Al on Sc, 5.2 Å from the empty site"], "atoms_between_sites": ["Al"], "element_of_the_empty_site": "Al", "emptiest_Al_site_before_it_was_emptied": {"height_A": -3.43, "neighbours_A": {"Al": [2.69, 2.78, 2.79, 2.87, 2.89, 2.99, 3.22], "Sc": [2.72, 2.77, 3.12, 3.44]}, "next_atom_beyond_those_A": 3.89, "Voronoi_volume_A3": 18.3}, "nearest_atom_to_that_site_now_A": 1.58, "host_atoms_well_off_their_sites": 1, "over_the_lowest_form_eV": {"r²SCAN": 0.2}}, {"form": "G", "antisites": ["Al on Sc, 5.2 Å from the empty site"], "atoms_between_sites": ["Al"], "element_of_the_empty_site": "Al", "emptiest_Al_site_before_it_was_emptied": {"height_A": -3.42, "neighbours_A": {"Al": [2.68, 2.78, 2.8, 2.86, 2.89, 2.99, 3.18], "Sc": [2.72, 2.77, 3.12, 3.45]}, "next_atom_beyond_those_A": 3.9, "Voronoi_volume_A3": 18.3}, "nearest_atom_to_that_site_now_A": 1.56, "host_atoms_well_off_their_sites": 1, "over_the_lowest_form_eV": {"r²SCAN": 0.24}}, {"form": "H", "antisites": ["Al on Sc, 3.0 Å from the empty site", "Al on Sc, 4.7 Å from the empty site", "Sc on Al, 2.6 Å from the empty site"], "element_of_the_empty_site": "Al", "emptiest_Al_site_before_it_was_emptied": {"height_A": -3.31, "neighbours_A": {"Al": [2.64, 2.68, 2.78, 2.79, 2.84, 2.91, 3.15], "Sc": [2.99, 2.99, 3.03, 3.33]}, "next_atom_beyond_those_A": 3.94, "Voronoi_volume_A3": 18.1}, "nearest_atom_to_that_site_now_A": 2.17, "over_the_lowest_form_eV": {"r²SCAN": 0.33}}, {"form": "I", "atoms_between_sites": ["Al", "Sc"], "element_of_the_empty_site": "Al", "emptiest_Al_site_before_it_was_emptied": {"height_A": -0.91, "neighbours_A": {"N": [1.96]}, "next_atom_beyond_those_A": 2.83, "Voronoi_volume_A3": 17.4}, "nearest_atom_to_that_site_now_A": 1.94, "host_atoms_well_off_their_sites": 1, "over_the_lowest_form_eV": {"r²SCAN": 0.4}}, {"form": "J", "atoms_between_sites": ["Al", "Sc"], "element_of_the_empty_site": "Al", "emptiest_Al_site_before_it_was_emptied": {"height_A": -0.91, "neighbours_A": {"N": [1.96]}, "next_atom_beyond_those_A": 2.83, "Voronoi_volume_A3": 17.4}, "nearest_atom_to_that_site_now_A": 1.93, "host_atoms_well_off_their_sites": 1, "over_the_lowest_form_eV": {"r²SCAN": 0.43}}, {"form": "K", "atoms_between_sites": ["Al", "Sc"], "element_of_the_empty_site": "Al", "emptiest_Al_site_before_it_was_emptied": {"height_A": -0.89, "neighbours_A": {"N": [1.97]}, "next_atom_beyond_those_A": 2.84, "Voronoi_volume_A3": 17.4}, "nearest_atom_to_that_site_now_A": 1.93, "host_atoms_well_off_their_sites": 1, "over_the_lowest_form_eV": {"r²SCAN": 0.43}}, {"form": "L", "antisites": ["Al on Sc, 5.8 Å from the empty site", "Sc on Al, 2.9 Å from the empty site"], "element_of_the_empty_site": "Sc", "emptiest_Sc_site_before_it_was_emptied": {"height_A": -1.03, "neighbours_A": {"N": [2.1]}, "next_atom_beyond_those_A": 2.72, "Voronoi_volume_A3": 19.0}, "nearest_atom_to_that_site_now_A": 2.22, "over_the_lowest_form_eV": {"r²SCAN": 1.1}}, {"form": "M", "atoms_between_sites": ["Al", "Al", "Sc"], "element_of_the_empty_site": "Al", "emptiest_Al_site_before_it_was_emptied": {"height_A": -0.91, "neighbours_A": {"N": [1.96]}, "next_atom_beyond_those_A": 2.83, "Voronoi_volume_A3": 17.4}, "nearest_atom_to_that_site_now_A": 1.57, "host_atoms_well_off_their_sites": 1, "over_the_lowest_form_eV": {"r²SCAN": 1.29}}, {"form": "N", "antisites": ["Al on Sc, 5.1 Å from the empty site"], "atoms_between_sites": ["Al", "Sc", "Sc"], "element_of_the_empty_site": "Al", "emptiest_Al_site_before_it_was_emptied": {"height_A": -0.91, "neighbours_A": {"N": [1.96]}, "next_atom_beyond_those_A": 2.83, "Voronoi_volume_A3": 17.4}, "nearest_atom_to_that_site_now_A": 1.89, "over_the_lowest_form_eV": {"r²SCAN": 1.33}}, {"form": "O", "atoms_between_sites": ["Al", "Al", "Sc", "Sc"], "element_of_the_empty_site": "Al", "emptiest_Al_site_before_it_was_emptied": {"height_A": -0.89, "neighbours_A": {"N": [1.97]}, "next_atom_beyond_those_A": 2.84, "Voronoi_volume_A3": 17.4}, "nearest_atom_to_that_site_now_A": 1.76, "over_the_lowest_form_eV": {"r²SCAN": 1.39}}, {"form": "P", "atoms_between_sites": ["Al", "Al", "Sc", "Sc"], "element_of_the_empty_site": "Al", "emptiest_Al_site_before_it_was_emptied": {"height_A": -0.91, "neighbours_A": {"N": [1.96]}, "next_atom_beyond_those_A": 2.83, "Voronoi_volume_A3": 17.4}, "nearest_atom_to_that_site_now_A": 1.72, "over_the_lowest_form_eV": {"r²SCAN": 1.39}}, {"form": "Q", "antisites": ["Al on Sc, 2.9 Å from the empty site", "Al on Sc, 5.2 Å from the empty site", "Sc on Al, 3.0 Å from the empty site"], "element_of_the_empty_site": "Al", "emptiest_Al_site_before_it_was_emptied": {"height_A": -3.28, "neighbours_A": {"Al": [2.83, 2.84, 2.88, 2.91, 2.96, 2.96, 2.99, 3.01], "Sc": [2.86, 2.86, 2.91, 2.92]}, "next_atom_beyond_those_A": 4.07, "Voronoi_volume_A3": 17.3}, "nearest_atom_to_that_site_now_A": 2.65, "over_the_lowest_form_eV": {"r²SCAN": 1.82}}, {"form": "R", "antisites": ["Al on Sc, 4.9 Å from the empty site", "Al on Sc, 5.2 Å from the empty site", "Sc on Al, 4.1 Å from the empty site"], "element_of_the_empty_site": "Al", "emptiest_Al_site_before_it_was_emptied": {"height_A": -3.28, "neighbours_A": {"Al": [2.83, 2.84, 2.88, 2.91, 2.96, 2.96, 2.99, 3.0], "Sc": [2.85, 2.86, 2.91, 2.92]}, "next_atom_beyond_those_A": 4.06, "Voronoi_volume_A3": 17.3}, "nearest_atom_to_that_site_now_A": 2.73, "over_the_lowest_form_eV": {"r²SCAN": 1.93}}, {"form": "S", "antisites": ["Al on Sc, 4.9 Å from the empty site", "Sc on Al, 4.1 Å from the empty site"], "atoms_between_sites": ["Al"], "element_of_the_empty_site": "Al", "emptiest_Al_site_before_it_was_emptied": {"height_A": -3.28, "neighbours_A": {"Al": [2.83, 2.84, 2.88, 2.91, 2.96, 2.96, 2.99, 3.0], "Sc": [2.85, 2.86, 2.91, 2.92]}, "next_atom_beyond_those_A": 4.06, "Voronoi_volume_A3": 17.3}, "nearest_atom_to_that_site_now_A": 2.82, "over_the_lowest_form_eV": {"r²SCAN": 1.98}}, {"form": "T", "atoms_between_sites": ["Al", "Al", "Al", "Sc", "Sc"], "element_of_the_empty_site": "Al", "emptiest_Al_site_before_it_was_emptied": {"height_A": -0.89, "neighbours_A": {"N": [1.97]}, "next_atom_beyond_those_A": 2.84, "Voronoi_volume_A3": 17.4}, "nearest_atom_to_that_site_now_A": 1.57, "host_atoms_well_off_their_sites": 2, "over_the_lowest_form_eV": {"r²SCAN": 2.2}}, {"form": "U", "atoms_between_sites": ["Al", "Al", "Al", "Sc", "Sc"], "element_of_the_empty_site": "Al", "emptiest_Al_site_before_it_was_emptied": {"height_A": -0.91, "neighbours_A": {"N": [1.96]}, "next_atom_beyond_those_A": 2.83, "Voronoi_volume_A3": 17.4}, "nearest_atom_to_that_site_now_A": 1.61, "host_atoms_well_off_their_sites": 2, "over_the_lowest_form_eV": {"r²SCAN": 2.25}}], "main_hops": [{"hop": 1, "between_forms": ["P", "K"], "atoms_that_move_A": [["Al", 2.72], ["Sc", 2.18], ["Sc", 1.17]], "Al_at_the_top": {"height_A": -0.86, "neighbours_A": {"N": [2.03]}, "next_atom_beyond_those_A": 2.72, "Voronoi_volume_A3": 18.3, "Bader_charge_e": 0.3, "moment_muB": 0.07}, "top_over_its_two_ends_eV": {"r²SCAN": [0.66, 1.62]}, "top_over_the_lowest_form_eV": {"r²SCAN": 2.05}}, {"hop": 2, "between_forms": ["I", "M"], "atoms_that_move_A": [["Al", 2.77], ["Sc", 2.33]], "Al_at_the_top": {"height_A": -0.74, "neighbours_A": {"N": [2.03]}, "next_atom_beyond_those_A": 2.5, "Voronoi_volume_A3": 18.7}, "top": "A saddle that converged only to 0.03 eV/Å.", "top_over_its_two_ends_eV": {"r²SCAN": [1.85, 0.96]}, "top_over_the_lowest_form_eV": {"r²SCAN": 2.25}}, {"hop": 3, "between_forms": ["U", "M"], "atoms_that_move_A": [["Al", 2.25], ["Sc", 1.82], ["Sc", 0.8]], "Al_at_the_top": {"height_A": -0.84, "neighbours_A": {"N": [2.1]}, "next_atom_beyond_those_A": 2.63, "Voronoi_volume_A3": 16.6}, "top_over_its_two_ends_eV": {"r²SCAN": [0.01, 0.96]}, "top_over_the_lowest_form_eV": {"r²SCAN": 2.25}}, {"hop": 4, "between_forms": ["J", "O"], "atoms_that_move_A": [["Al", 2.72], ["Sc", 2.17], ["Sc", 1.2]], "Al_at_the_top": {"height_A": -0.85, "neighbours_A": {"N": [2.13, 2.54], "Al": [2.73, 2.75, 2.87], "Sc": [2.78, 2.82]}, "next_atom_beyond_those_A": 2.97, "Voronoi_volume_A3": 17.7, "moment_muB": 0.09}, "top_over_its_two_ends_eV": {"r²SCAN": [1.86, 0.9]}, "top_over_the_lowest_form_eV": {"r²SCAN": 2.29}}, {"hop": 5, "between_forms": ["L", "Q"], "atoms_that_move_A": [["Al", 2.63]], "Al_at_the_top": {"height_A": -1.77, "neighbours_A": {"Al": [2.55, 2.58, 2.82, 3.11], "Sc": [2.88, 3.05], "N": [2.93]}, "next_atom_beyond_those_A": 3.45, "Voronoi_volume_A3": 22.3}, "top_over_its_two_ends_eV": {"r²SCAN": [1.26, 0.54]}, "top_over_the_lowest_form_eV": {"r²SCAN": 2.35}}, {"hop": 6, "between_forms": ["R", "Q"], "atoms_that_move_A": [["Al", 2.85]], "Al_at_the_top": {"height_A": -2.9, "neighbours_A": {"Al": [2.5, 2.54]}, "next_atom_beyond_those_A": 2.86, "Voronoi_volume_A3": 21.7}, "top_over_its_two_ends_eV": {"r²SCAN": [0.69, 0.8]}, "top_over_the_lowest_form_eV": {"r²SCAN": 2.62}}, {"hop": 7, "between_forms": ["N", "S"], "atoms_that_move_A": [["Al", 2.65], ["Sc", 1.31], ["Sc", 0.97], ["Al", 0.81]], "Al_at_the_top": {"height_A": -1.77, "neighbours_A": {"Al": [2.59, 2.7, 3.17, 3.2], "Sc": [2.8, 2.89, 2.97], "N": [3.03]}, "next_atom_beyond_those_A": 3.41, "Voronoi_volume_A3": 21.8}, "top_over_its_two_ends_eV": {"r²SCAN": [1.42, 0.78]}, "top_over_the_lowest_form_eV": {"r²SCAN": 2.75}}, {"hop": 8, "between_forms": ["U", "T"], "atoms_that_move_A": [["Sc", 2.93], ["Sc", 2.62]], "Sc_at_the_top": {"height_A": -0.9, "neighbours_A": {"N": [2.05]}, "next_atom_beyond_those_A": 2.81, "Voronoi_volume_A3": 20.0, "moment_muB": 0.2}, "top_over_its_two_ends_eV": {"r²SCAN": [0.72, 0.77]}, "top_over_the_lowest_form_eV": {"r²SCAN": 2.97}}], "lowest_route_along_[10-1]": {"hops_in_a_repeat": 12, "repeat_A": {"[10-1]": 11.56, "[-12-1]": 0.0}, "highest_hop": 7, "migration_barrier_eV": {"r²SCAN": 2.75, "PBEsol": 2.67, "RPBE": 2.42}}, "lowest_route_along_[-12-1]": {"hops_in_a_repeat": 10, "repeat_A": {"[10-1]": 5.78, "[-12-1]": 10.01}, "highest_hop": 8, "migration_barrier_eV": {"r²SCAN": 2.97, "PBEsol": 2.92}}}], "result": {"in the perfect crystal": {"migration_barrier_eV": {"r²SCAN": 3.88, "PBEsol": 3.52, "RPBE": 3.23}}, "along [10-1]": {"migration_barrier_eV": {"r²SCAN": 2.75, "PBEsol": 2.67, "RPBE": 2.42}}, "along [-12-1]": {"migration_barrier_eV": {"r²SCAN": 2.97, "PBEsol": 2.92}}, "segregation_energy_eV_negative_if_bound": {"r²SCAN": -0.82, "PBEsol": -0.87, "RPBE": -0.69}, "easiest_top_over_the_lowest_state_in_the_perfect_crystal_eV": {"r²SCAN": 1.94, "PBEsol": 1.8, "RPBE": 1.73}, "easiest_direction_less_the_perfect_crystal_eV": {"r²SCAN": -1.12, "PBEsol": -0.85, "RPBE": -0.81}, "with_the_segregation_energy_counted": {"about": "That difference plus the segregation energy is the change in the activation energy of the flux that this defect carries, while it's dilute and in equilibrium with the perfect crystal. A strongly bound one soon fills its sites, and then gains less. Another defect may carry more.", "easiest_direction_less_the_perfect_crystal_eV": {"r²SCAN": -1.94, "PBEsol": -1.72, "RPBE": -1.5}, "agreement": "The methods agree on the sign. In r²SCAN, PBEsol and RPBE that flux has a lower activation energy along the interface. They span 0.44 eV, or 23% of the largest."}, "log10_rates": {"about": "The common logarithm of (kT/h) exp(−E/kT), per second, with that migration barrier as E. The prefactor is assumed, and entropies and correlation are left out, so it may be off by a few powers of ten. It's for a defect that is already there.", "at_100_C": {"easiest direction": {"r²SCAN": -24.3, "PBEsol": -23.2, "RPBE": -19.8, "spread": 4.5}, "perfect crystal": {"r²SCAN": -39.5, "PBEsol": -34.7, "RPBE": -30.7, "spread": 8.8}}, "at_400_C": {"easiest direction": {"r²SCAN": -7.4, "PBEsol": -6.8, "RPBE": -5.0, "spread": 2.4}, "perfect crystal": {"r²SCAN": -15.9, "PBEsol": -13.2, "RPBE": -11.0, "spread": 4.9}}}}, "structures": {"of": "the Sc vacancy, at the interface, relaxed in r²SCAN", "cell_A": [[11.5584, 0.0, 0.0], [-5.7792, 10.0099, 0.0], [0.4357, -1.8215, 26.6868]], "interface_at_z_A": 13.34, "symbols": "Al Al Al Al Al Al Al Al Al Al Al Al N N N N N N N N N N N N N Al Al Al Al Al Al Al Al Al Al Al Al Al Sc Sc Sc Sc Al Al Al Al Al Al Al Al Al Al Al Al Al Al Al Al Al Al Al Al Al Al Al Al Al Al Al Al Al Al Al Al Al Al Al Al Al Al Al Al Al Al Al Al Al Al Al Al Al Al Al Al Al Al Al Al Al Al Al Al N N N N N N N N N N N N N Al Al Al Al Al Al Al Al Al Al Al Al Al N N N N N N N N N N N N N Al Al Al Al Al Al Al Al Al Al Al Al Al N N N N N N N N N N N N N Al Al Al Al Al Al Al Al Al Al Al Al Al Al Al Al Al Al Al Al Al Al Sc Sc Sc Sc Sc Sc Sc Sc Sc Sc Sc Sc Sc Sc Sc Sc Sc Sc Sc Sc Sc Sc", "lowest_form_A": [[2.22, -0.42, 24.78], [-2.12, 7.07, 24.79], [10.94, -0.4, 24.85], [-0.71, 4.6, 24.86], [0.74, 2.11, 24.89], [7.99, 4.53, 24.89], [8.05, -0.42, 24.88], [3.72, 7.06, 24.82], [5.12, -0.43, 24.79], [5.08, 4.54, 24.82], [6.55, 2.02, 24.86], [2.21, 4.63, 24.82], [-2.54, 3.92, 21.59], [6.77, 6.24, 21.71], [5.93, 3.16, 21.63], [4.52, 8.52, 21.63], [3.68, 5.42, 21.63], [2.84, 2.34, 21.71], [8.09, 0.8, 21.59], [1.43, 7.7, 21.7], [0.59, 4.61, 21.64], [-0.29, 1.55, 21.59], [5.02, 0.04, 21.64], [-1.65, 6.96, 21.65], [1.9, -0.73, 21.65], [9.46, 2.09, 21.52], [7.25, 4.42, 22.26], [6.34, 1.36, 22.24], [4.95, 6.73, 22.24], [4.17, 3.67, 22.25], [3.24, 0.52, 22.24], [8.54, -0.99, 22.25], [1.92, 5.88, 22.25], [1.03, 2.83, 22.27], [0.09, -0.24, 22.24], [-0.34, 8.26, 22.24], [-1.17, 5.15, 22.24], [-3.41, 7.49, 22.24], [6.59, 7.03, 24.88], [9.44, 2.07, 24.97], [0.8, 7.12, 24.88], [3.61, 2.07, 24.88], [-1.12, 9.76, 0.56], [0.32, 7.27, 0.54], [-4.0, 9.77, 0.55], [1.77, 4.78, 0.56], [3.23, 2.25, 0.56], [-1.12, 4.78, 0.59], [4.68, 9.77, 0.54], [6.1, 7.24, 0.56], [1.8, 9.76, 0.56], [7.54, 4.74, 0.59], [9.02, 2.25, 0.6], [4.66, 4.74, 0.54], [1.78, 8.12, 2.97], [3.21, 5.62, 2.98], [-1.12, 8.13, 2.96], [4.66, 3.11, 2.96], [6.11, 0.61, 2.96], [1.78, 3.13, 2.96], [-4.01, 8.12, 2.95], [-2.57, 5.62, 2.98], [4.66, 8.11, 2.96], [-1.11, 3.12, 2.97], [0.33, 0.62, 2.96], [7.55, 3.11, 2.98], [4.65, 6.48, 5.37], [6.1, 3.99, 5.34], [1.77, 6.48, 5.36], [7.56, 1.46, 5.34], [3.2, 8.98, 5.36], [4.66, 1.48, 5.32], [-1.12, 6.49, 5.36], [0.33, 4.0, 5.35], [7.53, 6.48, 5.35], [1.77, 1.48, 5.35], [-2.57, 8.98, 5.34], [10.44, 1.47, 5.35], [7.52, 4.83, 7.76], [8.96, 2.33, 7.74], [4.66, 4.82, 7.81], [10.43, -0.14, 7.72], [6.09, 7.38, 7.74], [7.48, -0.17, 7.76], [1.78, 4.84, 7.77], [3.23, 2.27, 7.78], [-1.13, 4.84, 7.75], [4.6, -0.12, 7.74], [0.29, 7.34, 7.76], [1.78, -0.13, 7.69], [-1.18, 3.17, 10.14], [0.43, 0.79, 9.99], [7.46, 3.18, 10.07], [-4.05, 8.45, 10.06], [-2.55, 5.63, 10.14], [4.65, 8.28, 10.09], [6.68, 1.56, 12.38], [5.74, 0.75, 10.12], [2.12, 3.1, 10.13], [1.55, 8.24, 10.27], [3.29, 5.63, 10.17], [-1.29, 8.36, 10.06], [9.47, 2.04, 14.4], [7.25, 4.38, 14.39], [6.41, 1.25, 14.28], [5.0, 6.65, 14.34], [4.15, 3.59, 14.15], [3.26, 0.49, 14.12], [8.56, -1.03, 14.36], [1.91, 5.9, 14.3], [1.0, 2.81, 14.24], [0.13, -0.28, 14.41], [-0.32, 8.15, 14.2], [-1.2, 5.11, 14.37], [-3.44, 7.41, 14.28], [-2.54, 3.84, 14.9], [6.78, 6.16, 14.85], [5.9, 3.08, 14.78], [4.56, 8.44, 14.88], [3.69, 5.34, 14.81], [2.83, 2.3, 14.71], [8.15, 0.75, 14.89], [1.46, 7.69, 14.84], [0.59, 4.61, 14.82], [-0.31, 1.52, 14.87], [5.03, -0.02, 14.72], [-1.66, 6.9, 14.84], [1.95, -0.77, 14.8], [-2.54, 3.85, 16.82], [6.79, 6.18, 16.75], [5.9, 3.08, 16.71], [4.56, 8.46, 16.78], [3.68, 5.37, 16.73], [2.81, 2.3, 16.65], [8.14, 0.78, 16.81], [1.44, 7.69, 16.74], [0.59, 4.61, 16.73], [-0.31, 1.55, 16.8], [5.02, -0.01, 16.66], [-1.65, 6.94, 16.74], [1.94, -0.77, 16.72], [9.47, 2.06, 17.34], [7.22, 4.38, 17.26], [6.32, 1.29, 17.25], [5.01, 6.66, 17.29], [4.12, 3.58, 17.26], [3.25, 0.52, 17.25], [8.56, -1.05, 17.29], [1.91, 5.9, 17.28], [1.06, 2.83, 17.27], [0.15, -0.27, 17.25], [-0.32, 8.22, 17.28], [-1.18, 5.15, 17.27], [-3.43, 7.45, 17.29], [9.47, 2.07, 19.33], [7.22, 4.42, 19.18], [6.31, 1.31, 19.16], [5.01, 6.69, 19.2], [4.13, 3.6, 19.18], [3.24, 0.54, 19.17], [8.54, -1.04, 19.19], [1.9, 5.91, 19.19], [1.07, 2.84, 19.17], [0.14, -0.27, 19.16], [-0.32, 8.24, 19.19], [-1.18, 5.18, 19.17], [-3.43, 7.46, 19.2], [-2.56, 3.98, 19.67], [6.77, 6.21, 19.77], [5.91, 3.12, 19.73], [4.56, 8.48, 19.73], [3.68, 5.4, 19.73], [2.83, 2.33, 19.77], [8.04, 0.72, 19.68], [1.44, 7.69, 19.77], [0.59, 4.62, 19.74], [-0.21, 1.52, 19.68], [5.0, 0.02, 19.74], [-1.64, 6.96, 19.74], [1.92, -0.76, 19.74], [3.0, 8.91, 12.43], [7.42, 4.37, 12.46], [4.79, 6.67, 12.42], [-1.34, 4.91, 12.45], [-3.34, 7.3, 12.34], [-0.39, 7.65, 12.34], [0.72, 2.64, 12.32], [9.38, 2.2, 12.48], [1.95, 6.16, 12.4], [-2.59, 7.27, 0.6], [0.36, 2.28, 0.6], [3.22, 7.26, 0.6], [6.12, 2.22, 0.59], [0.33, 5.63, 2.95], [3.21, 0.61, 2.94], [6.1, 5.62, 2.95], [9.01, 0.6, 2.95], [3.22, 3.98, 5.38], [0.32, 8.98, 5.36], [8.99, 3.98, 5.37], [6.09, 8.98, 5.32], [6.11, 2.34, 7.68], [3.18, 7.35, 7.8], [0.32, 2.38, 7.73], [-2.6, 7.32, 7.74], [8.87, 0.67, 10.13], [6.21, 5.84, 10.16], [3.13, 0.44, 11.94], [0.32, 5.62, 10.15], [4.48, 3.55, 11.94], [0.1, -0.55, 12.34]], "top_of_the_easiest_route_A": [[2.22, -0.42, 24.78], [-2.12, 7.07, 24.79], [10.94, -0.4, 24.85], [-0.71, 4.6, 24.86], [0.74, 2.11, 24.89], [7.99, 4.53, 24.89], [8.05, -0.42, 24.88], [3.72, 7.06, 24.82], [5.12, -0.43, 24.79], [5.08, 4.54, 24.82], [6.55, 2.02, 24.86], [2.21, 4.63, 24.82], [-2.54, 3.92, 21.59], [6.77, 6.24, 21.71], [5.93, 3.16, 21.63], [4.52, 8.52, 21.63], [3.68, 5.42, 21.63], [2.84, 2.34, 21.71], [8.09, 0.8, 21.59], [1.43, 7.7, 21.7], [0.59, 4.61, 21.64], [-0.29, 1.55, 21.59], [5.02, 0.04, 21.64], [-1.65, 6.96, 21.65], [1.9, -0.73, 21.65], [9.46, 2.09, 21.52], [7.25, 4.42, 22.26], [6.34, 1.36, 22.24], [4.95, 6.73, 22.24], [4.17, 3.67, 22.25], [3.24, 0.52, 22.24], [8.54, -0.99, 22.25], [1.92, 5.88, 22.25], [1.03, 2.83, 22.27], [0.09, -0.24, 22.24], [-0.34, 8.26, 22.24], [-1.17, 5.15, 22.24], [-3.41, 7.49, 22.24], [6.59, 7.03, 24.88], [9.44, 2.07, 24.97], [0.8, 7.12, 24.88], [3.61, 2.07, 24.88], [-1.1, 9.74, 0.55], [0.34, 7.25, 0.53], [-3.98, 9.75, 0.55], [1.78, 4.76, 0.55], [3.25, 2.22, 0.55], [-1.1, 4.76, 0.58], [4.7, 9.75, 0.53], [6.12, 7.22, 0.55], [1.82, 9.74, 0.55], [7.56, 4.72, 0.58], [9.04, 2.22, 0.58], [4.68, 4.72, 0.53], [1.81, 8.08, 2.94], [3.24, 5.58, 2.94], [-1.09, 8.08, 2.94], [4.69, 3.06, 2.94], [6.14, 0.56, 2.93], [1.8, 3.08, 2.94], [-3.98, 8.08, 2.95], [-2.53, 5.58, 2.95], [4.69, 8.07, 2.95], [-1.08, 3.08, 2.96], [0.37, 0.57, 2.95], [7.59, 3.07, 2.94], [4.7, 6.42, 5.32], [6.14, 3.93, 5.31], [1.81, 6.42, 5.33], [7.61, 1.4, 5.29], [3.26, 8.92, 5.32], [4.7, 1.4, 5.3], [-1.08, 6.42, 5.32], [0.38, 3.93, 5.35], [7.58, 6.42, 5.32], [1.81, 1.41, 5.33], [-2.52, 8.91, 5.32], [10.49, 1.41, 5.33], [7.58, 4.76, 7.7], [9.07, 2.27, 7.68], [4.7, 4.73, 7.69], [10.53, -0.24, 7.73], [6.14, 7.26, 7.74], [7.61, -0.26, 7.65], [1.85, 4.76, 7.72], [3.3, 2.19, 7.68], [-1.08, 4.77, 7.72], [4.69, -0.24, 7.73], [0.36, 7.24, 7.69], [1.88, -0.21, 7.74], [-1.09, 3.16, 10.2], [0.63, 0.73, 10.09], [7.62, 3.13, 10.03], [-4.03, 8.31, 10.11], [-2.59, 5.57, 10.09], [4.69, 8.22, 10.27], [4.78, 2.87, 9.86], [6.06, 0.43, 10.14], [2.14, 3.2, 10.1], [1.65, 8.16, 9.93], [2.6, 6.24, 11.58], [-1.28, 8.26, 10.07], [9.42, 2.09, 14.41], [7.22, 4.41, 14.41], [6.35, 1.3, 14.3], [5.01, 6.72, 14.38], [4.11, 3.64, 14.36], [3.23, 0.52, 14.09], [8.53, -0.98, 14.45], [1.9, 5.92, 14.51], [0.98, 2.85, 14.26], [0.06, -0.21, 14.24], [-0.3, 8.16, 14.18], [-1.22, 5.12, 14.38], [-3.45, 7.45, 14.24], [-2.56, 3.88, 14.92], [6.77, 6.2, 14.88], [5.87, 3.12, 14.86], [4.54, 8.5, 14.87], [3.64, 5.44, 14.9], [2.78, 2.31, 14.76], [8.1, 0.81, 14.93], [1.45, 7.67, 14.9], [0.6, 4.66, 14.85], [-0.35, 1.58, 14.87], [5.0, -0.01, 14.72], [-1.67, 6.93, 14.83], [1.89, -0.74, 14.72], [-2.56, 3.87, 16.83], [6.79, 6.21, 16.77], [5.89, 3.1, 16.76], [4.56, 8.5, 16.77], [3.7, 5.42, 16.81], [2.78, 2.31, 16.69], [8.11, 0.82, 16.84], [1.42, 7.74, 16.79], [0.55, 4.61, 16.77], [-0.34, 1.56, 16.79], [4.99, 0.01, 16.66], [-1.66, 6.97, 16.73], [1.89, -0.74, 16.66], [9.45, 2.09, 17.35], [7.21, 4.41, 17.29], [6.3, 1.31, 17.28], [5.01, 6.71, 17.31], [4.11, 3.61, 17.27], [3.22, 0.53, 17.25], [8.55, -1.01, 17.28], [1.89, 5.92, 17.25], [1.03, 2.84, 17.28], [0.13, -0.25, 17.27], [-0.34, 8.25, 17.3], [-1.2, 5.17, 17.28], [-3.44, 7.48, 17.28], [9.46, 2.09, 19.34], [7.21, 4.43, 19.2], [6.3, 1.32, 19.18], [5.01, 6.71, 19.21], [4.12, 3.61, 19.19], [3.23, 0.54, 19.17], [8.54, -1.03, 19.19], [1.89, 5.93, 19.18], [1.06, 2.84, 19.19], [0.14, -0.26, 19.17], [-0.34, 8.26, 19.2], [-1.19, 5.2, 19.18], [-3.43, 7.48, 19.19], [-2.57, 3.99, 19.68], [6.77, 6.22, 19.77], [5.89, 3.13, 19.74], [4.55, 8.5, 19.74], [3.67, 5.42, 19.72], [2.82, 2.34, 19.77], [8.04, 0.73, 19.68], [1.44, 7.7, 19.75], [0.58, 4.64, 19.74], [-0.22, 1.54, 19.68], [4.99, 0.03, 19.75], [-1.66, 6.98, 19.74], [1.91, -0.74, 19.74], [5.42, 9.96, 12.34], [7.35, 4.38, 12.47], [4.98, 6.73, 12.47], [-1.37, 4.95, 12.45], [-3.32, 7.17, 12.33], [6.4, 1.73, 12.38], [0.81, 2.72, 12.34], [9.28, 2.22, 12.47], [-0.22, 7.54, 12.33], [-2.57, 7.25, 0.59], [0.38, 2.26, 0.59], [3.24, 7.24, 0.59], [6.14, 2.2, 0.58], [0.36, 5.58, 2.93], [3.25, 0.57, 2.93], [6.13, 5.57, 2.93], [9.04, 0.56, 2.92], [3.25, 3.91, 5.3], [0.37, 8.91, 5.32], [9.04, 3.92, 5.32], [6.15, 8.91, 5.34], [6.22, 2.22, 7.62], [3.29, 7.25, 7.74], [0.38, 2.3, 7.77], [-2.54, 7.24, 7.7], [9.06, 0.68, 10.02], [6.11, 5.62, 10.1], [3.25, 0.58, 11.89], [0.29, 5.61, 10.12], [2.6, 9.09, 12.4], [-1.72, -6.17, 12.3]]}, "run_times": ["search for forms and paths on the learned potential PET-MAD (211 atoms): 10,037 s on 16 vCPUs (Intel Xeon).", "r²SCAN relaxations of forms, paths and saddles in the DFT code, 91 runs (107 to 211 atoms): 43 to 3,620 s each on 8 vCPUs (AMD EPYC, AMD EPYC 9755, Intel Xeon, Intel Xeon 6975P-C, Intel Xeon Platinum 8259CL).", "search for forms and paths on the learned potential PET-MAD, 18 runs (107 to 211 atoms): 3 to 3,684 s each on 8 vCPUs (AMD EPYC, Intel Xeon).", "r²SCAN single point, with a search for lower electronic states, in the DFT code, 30 runs (211 to 212 atoms): 37 to 80 s each on one H100.", "PBEsol stresses of the perfect crystal, for its lattice, in the DFT code (4 atoms): 5 s on 16 vCPUs (AMD EPYC).", "PBEsol single point, with a search for lower electronic states, in the DFT code, 5 runs (211 to 212 atoms): 22 to 46 s each on one H100.", "RPBE stresses of the perfect crystal, for its lattice, in the DFT code (4 atoms): 5 s on 16 vCPUs (AMD EPYC).", "RPBE single point, with a search for lower electronic states, in the DFT code, 5 runs (211 to 212 atoms): 24 to 45 s each on one H100.", "r²SCAN single point, with a search for lower electronic states, in the DFT code, 13 runs (107 to 108 atoms): 325 to 513 s each on 8 vCPUs (AMD EPYC, Intel Xeon).", "PBEsol single point, with a search for lower electronic states, in the DFT code, 3 runs (107 to 108 atoms): 115 to 128 s each on 8 vCPUs (AMD EPYC).", "RPBE single point, with a search for lower electronic states, in the DFT code, 3 runs (107 to 108 atoms): 98 to 244 s each on 8 vCPUs (AMD EPYC)."]}